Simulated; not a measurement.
{"property": "ideal biaxial strength", "host": "ZnO", "host_structure": "wurtzite", "load": "biaxial tension in (1 0 -1 0)", "series": ["Ideal strengths of wurtzite ZnO", "The ideal strength of wurtzite crystals in biaxial tension in (1 0 -1 0)"], "definition": "The crystal is stretched equally along x and y, in (1 0 -1 0), as in a strained film. It is free along the normal, and its atoms relax. The stress is the mean of xx and yy. The x axis is along [-1 2 -1 0]. The ideal strength is the first peak of the true stress against the engineering strain, along a path that keeps the cell's periodicity and the symmetry that the load leaves. It is an upper bound for a crystal with no defects, and real ones usually fail far below it.", "method": "r²SCAN, PBEsol and RPBE each relaxed the crystal and followed its own path, in VASP 6.6.1 (a patched build), in a cell of 4 atoms with 3,000 k-points and Gaussian smearing of 0.1 eV. All values are from plane waves to 600 eV and the PAW datasets Zn_GW and O_GW_new. Stresses were corrected for the basis's Pulay stress. An optimiser of ours relaxed whatever the load's symmetry leaves free, until what was left should change the stress by about 1% or 0.02 GPa, though a point, even the peak, can be some 6% high where the crystal is about to give way. The highest point was then nudged, within that symmetry, and relaxed again more tightly. A fall of under 2% or 0.03 GPa isn't counted as a peak. The peak is the highest calculated point, so its strain can be off by half a step, and its stress can be about 2% low. HSE06 is a single point at r²SCAN's peak, on 144 k-points. Its stress is the slope of its energy along that path, with r²SCAN's change to the finer mesh added, so it only estimates its own peak. The runs had no spin. r²SCAN's path was tested near its highest stress, and further back if it was unstable there. The test took the phonons by finite displacements (Phonopy), at the 8 wavevectors of a supercell of 32 atoms with 64 k-points, and long waves in every direction from the elastic constants under that stress. It misses instabilities at other wavevectors, and any that has healed by that strain. Wavevectors are in the conventional cell's reciprocal vectors. Gaps are those on the k-mesh. There is no spin–orbit coupling, zero-point motion or temperature.", "known_errors": "Values of this sort haven't been checked against measurements. In a sample of cases, a finer k-mesh with less smearing moved most peaks by under 1%, but several metals' by up to 7%. Where a curve pauses, the mesh can also decide whether that pause counts as the first peak, and so change the value severalfold. Single points in a second code, our DFT code, on the same structures gave most peak stresses within 2%, and all over 1 GPa within 6%. Where PBEsol's peak was estimated in the same way as HSE06's, as a test, it missed that functional's own by 1% at the median, but by over 10% in a few cases.", "peak_stress_GPa": {"r2SCAN": 22.3, "PBEsol": 21.7, "RPBE": 16.2, "HSE06": 22.5}, "agreement": "The methods span 6.3 GPa, or 30% of their mean size.", "strain_at_the_peak_percent": {"r2SCAN": 14.0, "PBEsol": 14.6, "RPBE": 12.0}, "how_the_path_ends": {"r2SCAN, PBEsol and RPBE": "The stress passes through a smooth peak."}, "earlier_instability": "In r²SCAN the path becomes unstable at about 12.8% strain and 21.5 GPa, which is 96% of its highest stress, by a long elastic wave that runs along about (0, -1, 0) in x, y and z and moves the atoms along (0, 1, 0). Beyond that the crystal would leave this path. It may fail there, or turn into a less symmetric form that carries more, which wasn't followed.", "peak_stress_over_modulus_under_this_load_r2SCAN": 0.117, "unstrained_crystal": {"space_group": "P6_3mc (186)", "conventional_cell_to_which_the_indices_refer": {"r2SCAN": {"a_ang": 3.24, "c_ang": 5.217, "gamma": 120.0}, "PBEsol": {"a_ang": 3.231, "c_ang": 5.217, "gamma": 120.0}, "RPBE": {"a_ang": 3.32, "c_ang": 5.356, "gamma": 120.0}}, "modulus_under_this_load_from_the_elastic_constants_r2SCAN_GPa": 190, "the_same_from_a_parabola_through_the_path's_first_three_points_r2SCAN_GPa": 194, "structure_r2SCAN": {"cell_ang": [[-1.62, 0.0, 2.806], [3.24, 0.0, 0.0], [0.0, 5.217, 0.0]], "atoms_ang": ["Zn 1.620 -0.008 0.935", "Zn 0.000 2.601 1.871", "O 1.620 1.974 0.935", "O 0.000 4.583 1.871"]}}, "path_r2SCAN": {"columns": ["strain_percent", "stress_GPa", "energy_meV_per_atom", "volume_change_percent", "strain_along_z_percent", "the_Zn–O_bond_that_stretches_most_ang", "gap_eV"], "rows": ["0.0 | -0.01 | 0.0 | 0.0 | 0.0 | 1.982 | 1.23", "0.8 | 1.54 | 1.0 | 0.7 | -0.9 | 1.986 | 1.19", "2.0 | 3.81 | 5.8 | 1.7 | -2.3 | 1.994 | 1.13", "4.0 | 7.79 | 23.1 | 3.4 | -4.4 | 2.012 | 1.03", "6.0 | 11.6 | 51.9 | 5.1 | -6.5 | 2.034 | 0.93", "8.0 | 15.2 | 91.7 | 6.8 | -8.4 | 2.061 | 0.82", "10.0 | 18.4 | 141.4 | 8.6 | -10.2 | 2.094 | 0.69", "12.0 | 21.0 | 199.3 | 10.4 | -12.0 | 2.137 | 0.57", "14.0 | 22.3 | 262.8 | 11.9 | -13.9 | 2.22 | 0.51", "15.0 | 22.2 | 295.2 | 12.5 | -14.9 | 2.281 | 0.54", "16.0 | 15.7 | 322.6 | 15.5 | -14.1 | 2.658 | 0.98"]}, "tests_of_stability_r2SCAN": {"columns": ["strain_percent", "lowest_phonon", "stiffness_of_the_softest_long_wave_GPa"], "rows": ["8.0 | 2.09 THz at q = (0, 0, 0.5) | 22.5", "12.0 | 2.11 THz at q = (0, 0, 0.5) | 17.0", "14.0 | 1.84 THz at q = (0.5, 0, 0) | -24.9"]}, "path_PBEsol_strain_percent_and_stress_GPa": "0.0 0.0; 0.8 1.48; 2.0 3.78; 4.0 7.63; 6.0 11.3; 8.0 14.8; 10.0 17.8; 12.0 20.3; 14.0 21.7; 14.6 21.7; 15.0 21.5", "path_RPBE_strain_percent_and_stress_GPa": "0.0 -0.01; 0.8 1.39; 2.0 3.49; 4.0 6.85; 6.0 9.98; 8.0 12.7; 10.0 15.0; 12.0 16.2; 12.5 16.1; 13.0 15.5; 14.0 11.5", "at_the_highest_stress_r2SCAN": {"space_group": "Cmc2_1 (36)", "stresses_xx_yy_zz_yz_xz_xy_GPa_tension_positive": [18.6, 26.1, -0.01, 0.0, 0.0, 0.0], "bonds_in_the_cell_with_their_lengths_unstrained_and_here_ang": ["2 Zn–O: 1.98 to 2.22", "4 Zn–O: 1.97 to 2.07", "2 Zn–O: 1.97 to 2.00"], "structure": {"cell_ang": [[-1.847, 0.0, 2.417], [3.694, 0.0, 0.0], [0.0, 5.947, 0.0]], "atoms_ang": ["Zn 1.847 0.012 0.889", "Zn 0.000 2.985 1.528", "O 1.847 2.230 0.961", "O 0.000 5.204 1.455"]}}, "gaps_there_on_HSE06's_mesh_eV": {"HSE06": 1.58, "r2SCAN": 0.51}, "run_times": ["r²SCAN relaxation of the crystal, in VASP (4 atoms): 609 s on 16 vCPUs (AMD EPYC).", "r²SCAN relaxations along the path, in VASP, 3 runs (4 atoms): 522 to 2,127 s each on 16 vCPUs (AMD EPYC, Intel Xeon).", "HSE06 single point at the peak, in VASP (4 atoms): 1,631 s on 32 vCPUs (AMD EPYC).", "r²SCAN single point at the peak, in VASP (4 atoms): 34 s on 16 vCPUs (AMD EPYC).", "r²SCAN phonons and stiffness of the unstrained crystal, in VASP (32 atoms): 4,024 s on 32 vCPUs (AMD EPYC).", "r²SCAN phonons and stiffness of the strained crystal, in VASP, 3 runs (32 atoms): 3,147 to 6,336 s each on 32 vCPUs (AMD EPYC, Intel Xeon).", "PBEsol relaxation of the crystal, in VASP (4 atoms): 155 s on 16 vCPUs (AMD EPYC).", "PBEsol relaxations along the path, in VASP, 2 runs (4 atoms): 218 to 1,217 s each on 16 vCPUs (AMD EPYC, Intel Xeon).", "RPBE relaxation of the crystal, in VASP (4 atoms): 67 s on 16 vCPUs (Intel Xeon).", "RPBE relaxations along the path, in VASP, 2 runs (4 atoms): 306 to 1,278 s each on 16 vCPUs (AMD EPYC)."]}